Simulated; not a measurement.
{"formula": "Sr9In3N2", "space_group": "P-3m1", "property": "Bader charges", "method": {"name": "r²SCAN, with Bader's analysis of the density", "program": "our DFT code", "known_error": "In our tests on over 100 crystals, our DFT code's and VASP's mean charges of an element differed by 0.01 e in the median, and by about 0.3 e at most, in perchlorates, where our DFT code's match a calculation with all the electrons."}, "notes": ["Sites are numbered by element in the order of the structure's list, and are given only where an element's atoms differ by 0.05 e or more.", "A Bader charge is not an oxidation state: in a salt it's usually smaller, and in an alloy it also counts how the atoms share the space.", "Our own script averages the atoms' charges, and gives any maximum of the density on a bond between two like atoms of a non-metal or metalloid to those atoms.", "Electrons between the atoms, as in an electride, count as an atom's unless the density has a maximum there.", "The remaining notes are on the crystal's structure and ground state.", "r²SCAN can give a metal moments that are too large, or that the real one lacks, and can choose the wrong order."], "caution": "The crystal's structure or ground state is in some doubt; see the notes after the results.", "structure": {"cell": {"a": 7.558, "c": 9.296}, "sites": [["Sr", "3e", 0.5, 0, 0], ["Sr", "6i", 0.176, 0.824, 0.3208], ["In", "1a", 0, 0, 0], ["In", "2d", "1/3", "2/3", 0.6634], ["N", "2d", "1/3", "2/3", 0.1703]], "relaxed_in": "r²SCAN", "starting_structure": "a guess, made by putting other elements into another crystal's structure, and relaxing or resizing it with learned potentials"}, "values": {"mean_charges_e": {"Sr": 1.24, "In": -2.22, "N": -2.02}, "charges_of_unlike_sites_e": {"Sr1": 1.31, "Sr2": 1.2, "In1": -2.15, "In2": -2.26}, "mean_basin_volumes_Å3": {"Sr": 23.7, "In": 64.9, "N": 21.2}, "electrons_outside_the_atoms_per_formula_unit": 0.43}, "ground_state": {"method": "r²SCAN", "program": "our DFT code", "energy_above_hull_meV_per_atom": 0, "magnetic_order": "antiferromagnetic"}, "notes_on_the_results": {"notes": ["The density has maxima away from the nuclei, whose 0.43 electrons per formula unit belong to no atom.", "The remaining notes are on the crystal's structure and ground state.", "In its magnetic order, a distortion strains the crystal by up to 2.6% and shifts atoms by up to 0.09 Å, which is averaged out in the structure that is given."]}, "run_times": {"this_property": ["Our DFT code, r²SCAN single point with Bader charges (28 atoms, 96 k-points, spin-polarised): 14 min on 16 vCPUs (AMD EPYC)."]}}